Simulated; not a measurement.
{"material": "Fm-3m Ag(110) on Pnma Sb₂Se₃(100)", "family": "metals on semiconductors and insulators", "design": {"substrate": "Sb2Se3", "film": "Ag", "fit": 1}, "method": "One abrupt interface between two stoichiometric slabs in vacuum, at 0 K, with the film strained to the substrate. Indices are on the axes of each space group's standard setting. Each crystal was relaxed beforehand in r²SCAN+rVV10 in VASP. The learned potential PET-MAD ranked its faces and endings, and with D3 chose the arrangement, and but for magnetic metals and some other magnets set the film's thinning and inner displacements and each slab's far face, which DFT holds as they are. r²SCAN+rVV10 in our DFT code (PAW, 480 eV, dipole correction) relaxed up to 6 Å on each side of the interface, and the same atoms of each slab alone, for up to three pairs of endings. The values are those of the pair with the highest work of separation less the cost of its two cuts, which is the potential's less what the bare slabs gain in DFT. Band edges are those of the unstrained bulk crystals in HSE06, plus any spin–orbit shift from r²SCAN in VASP, lined up by the atoms' potentials in each slab's middle, and followed to the interface along any field there.", "check_against_measurements": {"summary": "The barriers were compared with published measurements on 249 pairs, whatever face was measured and with a pair's two barriers related by its measured gap, and were 0.45 eV off for electrons and 0.53 for holes (root mean square), with the largest misses on wide gaps. Their differences between two substrates under one metal beat predicting none, though for electrons only narrowly without the gaps of over 5 eV, but those between two metals on one substrate didn't: they were 0.44 eV off against 0.38, though 70% of those measured at 0.2 eV or more had the right sign. The works were compared with those of 62 pairs, mostly from liquid drops on ceramics or glass and then raised by 28% (the median by which the solid metals' calculated surface energies exceed their liquids' measured surface tensions), and were 0.76 J/m² too high on average, most of all on nitrides, SiC and diamond, and their differences were worse than predicting none (1.04 against 0.54 J/m²). The dipole is unchecked. Where two metals' barriers were calculated to differ by 0.65 eV or more, the measured difference was typically a third of that, so a ranking of metals is the calculation's, and may not hold in real contacts. The 25 electron barriers that were calculated at 0.6 eV or less, with 1.5 eV or more for holes, were 0.5 eV too low on average. About a fifth of the library was added after this comparison: most of its magnets, ordered alloys and semimetals, every crystal of over 24 atoms, and those with Pr, Nd or a noble gas. Eleven electron barriers with those metals, seven of them Cr's, were then 0.77 eV off, or 0.43 without Cr on BN, which was 2.2 eV too low. Three more were stopped unfinished.", "properties": {"electron barrier": {"bar": "missed, with an error in a change of substrate of 0.63 eV, against a bar of 0.40 and 1.31 for predicting no change", "least_change_taken_as_resolved": "0.65 eV"}, "hole barrier": {"bar": "missed, with an error in a change of substrate of 0.80 eV, against a bar of 0.40 and 1.71 for predicting no change", "least_change_taken_as_resolved": "0.8 eV"}}, "failed": {"a barrier's change between two metals on one substrate": "an error of 0.44 eV, against a bar of 0.40 and 0.38 for predicting no change", "work of separation": "an error in a change of 1.04 J/m², against a bar of 0.45 and 0.54 for predicting no change"}}, "known_limit": "Against measurements of liquid metals on crystals with a gap, this method's works of separation did worse than predicting no change. They are those of ideal, clean faces, and can be many times the measured ones, above all on diamond, SiC and nitrides.", "warnings": ["Nothing tests how far the two crystals would react in time, or whether this interface could be grown. Other faces, endings or oxygen contents can give very different values."], "substrate": {"formula": "Sb2Se3", "space_group": "Pnma", "lattice_lengths_A": [11.993, 3.991, 11.636], "face": "(100)", "cells_in_the_ending": 1, "outer_planes_before_relaxing": "Se, SbSe at 0.9 Å, SbSe at 2.0 Å, SbSe at 3.0 Å", "on_the_relaxed_bare_face": "each element's outermost atom lies at a depth of 0.0 Å for Se and 0.9 Å for Sb", "hse06_gap_eV": 1.34, "r2scan_rvv10_gap_without_spin_orbit_coupling_eV": 1.12, "spin_orbit_coupling_included": true, "bare_ionisation_energy_eV": 5.47, "bare_electron_affinity_eV": 4.13}, "film": {"formula": "Ag", "space_group": "Fm-3m", "lattice_lengths_A": [4.083, 4.083, 4.083], "face": "(110)", "cells_in_the_ending": 1, "outer_planes_before_relaxing": "Ag, Ag at 1.4 Å, Ag at 2.9 Å", "note": "The lattice lengths are the unstrained crystal's, and the bare levels the strained film's.", "bare_work_function_eV": 4.19}, "fit": "4 cells of Ag(110) on 1 of Sb₂Se₃(100), with [001] along [010], in 46.4 Å² and 72 atoms; the film is strained by +0.8% and −2.2% in the plane and +1.2% along its normal", "values": {"electron_barrier_eV": 0.22, "hole_barrier_eV": 1.12, "work_of_separation_J_per_m2": 0.76, "shortest_distance_across_A": 2.64, "interface_dipole_eV": -0.16}, "standard_errors": {}, "definitions": {"electron_barrier_eV": "The substrate's conduction edge less the Fermi level.", "hole_barrier_eV": "The Fermi level less the substrate's valence edge.", "work_of_separation_J_per_m2": "The energy to part the interface into two relaxed slabs, with the film still strained.", "shortest_distance_across_A": "The shortest distance between an atom of the substrate and one of the film.", "interface_dipole_eV": "How far joining raises the film's levels against the substrate's, from where a common vacuum level puts them."}, "search": ["the learned potential PET-MAD, with D3's dispersion, relaxed 32 placings, and has a work of separation of 0.84 J/m² for this one", "Sb₂Se₃ ends, before relaxing and in one cell of its face, in Se, SbSe at 0.9 Å, SbSe at 2.0 Å, SbSe at 3.0 Å"], "other_endings": [], "bonding": "shortest distance across 2.64 Å (Ag–Se, the film's atom first); contacts within 1.17 times their covalent radii and 0.7 Å of both atoms' shortest: Ag–Se 6.5 per nm² at 2.64–2.76 Å, Ag–Sb 2.2 per nm² at 2.80 Å", "structure": {"cell_A": [[3.991, 0.0, 0.0], [0.0, 11.636, 0.0], [0.0, 0.0, 48.0]], "symbols": "Se Sb Se Se Sb Sb Se Se Sb Se Se Sb Se Se Sb Sb Se Se Sb Se Se Sb Se Se Sb Sb Se Se Sb Se Se Sb Se Se Sb Sb Se Se Sb Se Ag Ag Ag Ag Ag Ag Ag Ag Ag Ag Ag Ag Ag Ag Ag Ag Ag Ag Ag Ag Ag Ag Ag Ag Ag Ag Ag Ag Ag Ag Ag Ag", "substrate_atoms": 40, "positions_from_the_learned_potential_A": [[0.99, 2.22, 6.5], [2.99, 0.53, 7.38], [2.99, 5.28, 7.32], [1.0, 10.08, 8.5], [0.99, 4.04, 8.57], [2.99, 7.88, 9.48], [2.99, 1.49, 9.76], [0.99, 6.42, 10.59], [0.99, 11.21, 10.83], [2.99, 9.39, 11.65], [1.0, 3.57, 12.61], [2.99, 5.38, 13.39], [2.99, 0.63, 13.6], [1.0, 7.3, 14.49], [1.0, 2.0, 14.77], [2.99, 9.64, 15.49], [2.99, 4.33, 15.77], [1.0, 11.0, 16.66], [1.0, 6.26, 16.87], [2.99, 8.07, 17.65], [1.0, 2.25, 18.61], [2.99, 0.44, 19.38], [2.99, 5.18, 19.6], [1.0, 10.15, 20.49], [1.0, 3.82, 20.77], [2.99, 7.81, 21.49], [2.99, 1.49, 21.77], [1.0, 6.45, 22.66], [1.0, 11.2, 22.87], [2.99, 9.39, 23.65], [1.03, 3.65, 24.61], [3.04, 5.52, 25.3], [3.02, 0.65, 25.65], [1.02, 7.35, 26.48], [1.02, 2.06, 26.73], [3.01, 9.74, 27.54], [3.02, 4.38, 27.74], [1.01, 11.1, 28.77], [1.03, 6.06, 28.82], [3.01, 7.99, 29.59], [3.01, 0.7, 41.5], [1.01, 10.88, 40.14], [3.01, 0.7, 38.64], [1.02, 10.88, 37.2], [3.01, 0.71, 35.73], [1.01, 10.9, 34.26], [3.01, 0.72, 32.76], [1.01, 10.89, 31.39], [3.01, 3.61, 41.5], [1.01, 2.16, 40.14], [3.01, 3.61, 38.64], [1.02, 2.16, 37.2], [3.01, 3.6, 35.72], [1.01, 2.16, 34.25], [3.01, 3.58, 32.75], [1.01, 2.16, 31.32], [3.01, 6.52, 41.5], [1.01, 5.06, 40.14], [3.01, 6.52, 38.64], [1.02, 5.06, 37.2], [3.01, 6.51, 35.75], [1.02, 5.05, 34.29], [3.01, 6.49, 32.85], [1.01, 5.02, 31.42], [3.01, 9.43, 41.5], [1.01, 7.97, 40.14], [3.01, 9.43, 38.64], [1.02, 7.97, 37.2], [3.01, 9.44, 35.76], [1.01, 7.97, 34.31], [3.01, 9.46, 32.87], [1.01, 8.0, 31.5]], "relaxed_positions_A": [[0.99, 2.22, 6.5], [2.99, 0.53, 7.38], [2.99, 5.28, 7.32], [1.0, 10.08, 8.5], [0.99, 4.04, 8.57], [2.99, 7.88, 9.48], [2.99, 1.49, 9.76], [0.99, 6.42, 10.59], [0.99, 11.21, 10.83], [2.99, 9.39, 11.65], [1.0, 3.57, 12.61], [2.99, 5.38, 13.39], [2.99, 0.63, 13.6], [1.0, 7.3, 14.49], [1.0, 2.0, 14.77], [2.99, 9.64, 15.49], [2.99, 4.33, 15.77], [1.0, 11.0, 16.66], [1.0, 6.26, 16.87], [2.99, 8.07, 17.65], [1.0, 2.25, 18.61], [2.99, 0.44, 19.38], [2.99, 5.18, 19.6], [1.0, 10.15, 20.49], [1.0, 3.82, 20.77], [2.99, 7.81, 21.49], [2.99, 1.49, 21.77], [1.0, 6.45, 22.66], [1.0, 11.2, 22.87], [2.99, 9.39, 23.65], [1.02, 3.62, 24.6], [3.02, 5.52, 25.36], [3.01, 0.62, 25.61], [1.02, 7.34, 26.44], [1.02, 2.03, 26.7], [3.01, 9.67, 27.58], [3.01, 4.31, 27.76], [1.02, 11.06, 28.78], [1.02, 6.02, 28.83], [3.01, 7.95, 29.65], [3.01, 0.71, 41.54], [1.01, 10.89, 40.18], [3.01, 0.71, 38.68], [1.01, 10.89, 37.24], [3.01, 0.7, 35.75], [1.01, 10.9, 34.28], [3.01, 0.73, 32.77], [1.01, 10.92, 31.41], [3.01, 3.62, 41.54], [1.01, 2.16, 40.18], [3.01, 3.62, 38.68], [1.01, 2.16, 37.24], [3.01, 3.61, 35.74], [1.01, 2.16, 34.28], [3.01, 3.58, 32.78], [1.01, 2.17, 31.34], [3.01, 6.52, 41.54], [1.01, 5.07, 40.18], [3.01, 6.53, 38.68], [1.01, 5.07, 37.24], [3.01, 6.52, 35.78], [1.01, 5.06, 34.31], [3.01, 6.49, 32.86], [1.02, 5.02, 31.45], [3.01, 9.43, 41.54], [1.01, 7.98, 40.18], [3.01, 9.44, 38.68], [1.01, 7.98, 37.24], [3.01, 9.45, 35.79], [1.01, 7.98, 34.35], [3.01, 9.48, 32.88], [1.02, 8.02, 31.55]], "largest_force_eV_per_A": 0.069}, "run_times": ["structure search with the learned potential PET-MAD and D3 (72 atoms): 113 s on 16 vCPUs (Intel Xeon).", "r²SCAN+rVV10 potentials and edges of a bulk crystal in our DFT code (20 atoms): 27 s on 16 vCPUs (AMD EPYC).", "HSE06 band edges of a bulk crystal in our DFT code (20 atoms): 43 s on 16 vCPUs (AMD EPYC).", "r²SCAN+rVV10 relaxation of a slab in our DFT code, 3 runs (32 to 72 atoms): 20 to 170 s each on 16 vCPUs (AMD EPYC, Intel Xeon).", "r²SCAN+rVV10 single point of a slab in our DFT code, 3 runs (32 to 72 atoms): 34 to 311 s each on 16 vCPUs (Intel Xeon)."]}